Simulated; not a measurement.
{"property": "local vibrational modes of a defect", "host": "wurtzite ZnO", "formula": "ZnO", "defect": "Cu on a site of Zn paired with N on a site of O", "symbol": "Cu_Zn–N_O", "charge": "-1", "space_group_of_the_host": "P6_3mc", "series": ["Local modes of N on a site of O paired with another defect, in wurtzite ZnO", "Local modes of Cu_Zn–N_O in wurtzite ZnO, by charge", "Local modes of Cu_Zn–N_O(-1) across hosts"], "method": "Every value is calculated by DFT, and not measured, in the plane-wave PAW program VASP 6.6.1, and is in the meta-GGA r²SCAN unless it's under another method's name. The cell has 72 sites, on the lattice of r²SCAN in our DFT code, with one mean-value k-point, a cutoff of 500 eV and the PAW files Cu_GW, N_GW_new, O_GW_new and Zn_GW. Its charge has a uniform background, and its forces no correction for that. Each run began with a rough one in PBEsol, from neutral atoms, whose mismatch in charge can set off a BRMIX warning there. The form and spin that it starts from were the lowest at this charge in HSE06, in a search of many sites, shapes and spins in our DFT code, on an earlier build, in which this charge is stable for some Fermi levels. That leaves out states whose carrier spreads into the host's bands. Such a search misses a lower form in about 4% of cases. r²SCAN relaxed that start, and moved the light atom (N#1) by ±0.02 Å along three axes. The other force constants began as the perfect supercell's in r²SCAN, with guessed springs for new bonds. Those that a local mode needs were then calculated, by further moves along it, until at least 95% of it lay along calculated moves. That analysis is by our own code. To compare methods, the screened hybrid HSE06 and the GGAs PBEsol and RPBE were each set to relax the defect in that cell, and to move it there along the highest of those modes, up to three (only the highest of a degenerate set), allowing for a small change in their shape. All keep that one lattice. Each method's own would change its values. There is no dispersion term, spin–orbit coupling, temperature or zero-point expansion of the lattice.", "lab_check": "For modes of heavier atoms, r²SCAN passed a check against 45 measured lines in semiconductors, with none in an oxide. It found no mode for one. Its harmonic values of the rest were 2.0% off on average and 9% at worst, and its changes between defects in one host were 8% off, with the right sign in 269 of the 270 that were over 3%. HSE06 was about 2% off, and PBEsol and RPBE 3 to 4% too low. Over both H and heavier atoms, 45 isotope shifts were 4.6% off. Most of the measured lines were read in abstracts, reviews and tables, and no mode in a gap of the host's bands was among them.", "known_error": "In 95 defects in oxides, nitrides and other crystals with wide gaps, a cell of about twice this size changed local modes by 0.5% on average and 2.6% at most, but for one that relaxed otherwise. A 2×2×2 k-mesh changed those of about 120 defects by 0.2% on average and 3% at most. Harder PAW files at 950 eV changed 115 defects' modes by 0.5% on average and 7% at most. Moving every atom changed three defects' by at most 0.2%. A mode near a band's edge can count as local in one cell and not in another, and one can be missed if it's weakly localised, above all in a gap, or if it lies mostly on a displaced neighbour. Under 1,000 cm⁻¹ HSE06's values, which come from its forces, are now and then rough. ", "definitions": "A local mode here lies outside the perfect crystal's phonon bands (over 1% above their top, or in a gap and 2.5% clear of them), and has at least 30% of its kinetic energy on the light atoms and their neighbours. The defect's other atoms may have modes of their own, which are given apart, and only where they were calculated and lie over 2% above the bands. The point group is that of the atoms within about 3 Å of the defect, to 0.05 Å. Modes that it makes degenerate are given as one, at their mean, since the cell's shape and its k-points can split them, and can lower the point group too. Wavenumbers are harmonic unless they're called anharmonic, and are for each element's commonest isotope. Whether a mode shows in infrared absorption or Raman scattering isn't calculated. A light atom's force constants and own wavenumbers are with every other atom held, along its three principal axes, and aren't lines of a spectrum. Its quartiles are those of the wavenumbers among which its kinetic energy along that axis is shared once all atoms move. Inside the host's bands these are rough, since they rest mostly on the perfect crystal's force constants, and are no sharp lines. A small v is a vacancy.", "structure_in_r²SCAN": {"shape": "One N lies on a 4-fold site of O, with 1 Cu at 1.88 Å and 3 Zn at 1.92 Å. One Cu lies on a 4-fold site of Zn, with 1 N at 1.88 Å and 3 O at 2.04 Å. Those two atoms are 1.88 Å apart.", "point_group": "C3v", "atoms_Å": {"N#1": "0.000 0.000 0.000", "Cu#2": "0.001 0.012 -1.881", "Zn#3": "-1.565 -0.902 0.641", "Zn#4": "1.565 -0.904 0.641", "Zn#5": "-0.003 1.810 0.633"}, "largest_force_left_eV/Å": 0.007}, "electrons_in_r²SCAN": {"net_spin_μB": 1, "moments_in_the_atoms'_spheres_μB": {"N#1": 0.17, "Cu#2": 0.55}, "least_gap_within_one_spin_at_the_k_point_eV": 0.84, "energies_of_other_net_spins_above_it_unrelaxed_eV": {"3 μB": 1.63}}, "top_of_the_host's_phonon_bands_in_r²SCAN": "584 cm⁻¹, from the force constants of a perfect cell of 140 sites. Those lack the long-range field of the longest longitudinal optical waves, which may lie higher, or in a gap. Without that field a gap among the optical bands can also close, and a mode in it then isn't listed.", "local_modes": [{"r²SCAN_wavenumber_cm⁻¹": 617, "degeneracy": 2, "split_in_this_cell_into_cm⁻¹": [618, 616], "lies": "6% above the host's phonon bands, but so near them that the longest longitudinal optical waves, which the cell lacks, may reach it", "shares_of_its_kinetic_energy": {"N#1": 0.81, "Zn#3": 0.03, "Zn#4": 0.03}, "isotopes_in_r²SCAN": [{"change": "¹⁵N in place of ¹⁴N at N#1", "wavenumber_cm⁻¹": 601, "shift_cm⁻¹": -16.4}], "by_method_cm⁻¹": {"r²SCAN": 618, "HSE06": 632, "PBEsol": 598, "RPBE": 613}, "methods'_range_as_%_of_their_mean": 5.5}, {"r²SCAN_wavenumber_cm⁻¹": 612, "degeneracy": "unclear, as this cell splits it from a partner, or mixes it with another mode, or its partner was missed", "lies": "5% above the host's phonon bands, but so near them that the longest longitudinal optical waves, which the cell lacks, may reach it", "shares_of_its_kinetic_energy": {"N#1": 0.81, "Zn#5": 0.04, "Cu#2": 0.04}, "moves_for_a_longest_of_1": {"N#1": "-0.01 -0.61 -0.79", "Cu#2": "0.00 0.01 0.10", "Zn#5": "0.00 0.10 0.04"}, "changes_of_bonds_with_those_moves": {"N#1–Cu#2": -0.89, "N#1–Zn#5": 0.95}, "direction_of_N#1's_move": "38° from the c axis", "isotopes_in_r²SCAN": [{"change": "¹⁵N in place of ¹⁴N at N#1", "wavenumber_cm⁻¹": 596, "shift_cm⁻¹": -16.4}], "by_method_cm⁻¹": {"r²SCAN": 612, "HSE06": 643, "PBEsol": 584, "RPBE": 599}, "methods'_range_as_%_of_their_mean": 9.7}], "light_atoms_in_r²SCAN": [{"atom": "N#1", "neighbours_Å": {"Cu#2": 1.881, "Zn#3": 1.916, "Zn#4": 1.917, "Zn#5": 1.917}, "principal_axes": [{"axis": "-0.30 -0.43 0.85", "force_constant_eV/Å²": 17.1, "own_wavenumber_cm⁻¹": 577, "quartiles_cm⁻¹": [610, 620, 620]}, {"axis": "-0.95 0.13 -0.27", "force_constant_eV/Å²": 17.0, "own_wavenumber_cm⁻¹": 575, "quartiles_cm⁻¹": [620, 620, 620]}, {"axis": "0.00 0.89 0.45", "force_constant_eV/Å²": 16.8, "own_wavenumber_cm⁻¹": 571, "quartiles_cm⁻¹": [610, 610, 610]}]}], "bonds_by_method_Å": {"N#1–Cu#2": {"r²SCAN": 1.881, "HSE06": 1.872, "PBEsol": 1.88, "RPBE": 1.884}}, "host_crystal": {"primitive_cell_Å": ["3.2354 0.0000 0.0000", "-1.6177 2.8020 0.0000", "0.0000 0.0000 5.2115"], "supercell_matrices": {"72 sites": [[-1, -3, -1], [1, 3, -1], [3, 0, -1]]}}, "run_times": ["r²SCAN relaxation, force constants and local modes, in VASP, in the small cell (72 atoms): 6,796 s on 16 vCPUs (Intel Xeon).", "HSE06 relaxation and displacements, in VASP, in the small cell (72 atoms): 11,553 s on 32 vCPUs (AMD EPYC).", "PBEsol relaxation and displacements, in VASP, in the small cell (72 atoms): 1,176 s on 16 vCPUs (Intel Xeon).", "RPBE relaxation and displacements, in VASP, in the small cell (72 atoms): 1,090 s on 16 vCPUs (AMD EPYC).", "r²SCAN single point at another spin, in VASP, in the small cell (72 atoms): 254 s on 16 vCPUs (AMD EPYC)."]}